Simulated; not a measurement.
{"formula": "CaRhPN", "space_group": "P4/nmm", "property": "plasma frequency and Fermi velocity", "method": {"name": "r²SCAN", "program": "The DFT code and BoltzTraP2 26.3.1", "known_error": "In our tests on 28 metals, its plasma frequencies missed the measured ones by 13% in the median and were mostly too high, most of all in the magnets Fe and FeSn, at 1.7 and 2.6 times the measured."}, "notes": ["BoltzTraP2 interpolated the bands from 405 irreducible k-points. The sums over the Fermi surface are at 300 K, without spin–orbit coupling. The plasma frequency is Drude's, unscreened. All electrons are taken to have one mean free path λ, which isn't calculated. Correlations that make electrons heavier are left out."], "values": {"plasma_frequency_eV": 3.26, "rms_fermi_velocity_1e5_m_per_s": 5.73, "resistivity_times_mean_free_path_1e-16_ohm_m2": 26.9, "lowest_plasma_frequency_eV": 2.67, "highest_plasma_frequency_eV": 3.52, "resistivity_times_mean_free_path_along_best_axis_1e-16_ohm_m2": 22.9, "resistivity_times_mean_free_path_along_worst_axis_1e-16_ohm_m2": 41.1}, "structure": {"origin_choice": 2, "cell": {"a": 3.84, "c": 8.089}, "sites": [["Ca", "2c", 0.25, 0.25, 0.3495], ["Rh", "2a", 0.75, 0.25, 0], ["P", "2c", 0.25, 0.25, 0.8377], ["N", "2c", 0.25, 0.25, 0.6375]], "relaxed_in": "r²SCAN", "starting_structure": "a guess, made by putting other elements into another crystal's structure, and relaxing or resizing it with learned potentials"}, "ground_state": {"method": "r²SCAN", "program": "dft", "energy_above_hull_meV_per_atom": 0, "magnetic_order": "none"}, "notes_on_the_results": {"notes": ["The plasma frequency is 3.52 eV in the ab plane and 2.67 along c, with a root mean square of 3.26. On their own k-mesh, these sums have 0.18 states per eV and atom at the Fermi level.", "The resistivity times λ is 22.9 × 10⁻¹⁶ Ω m² in the ab plane and 41.1 along c, with a harmonic mean of 26.9."]}, "run_times": {"this_property": ["r²SCAN single point with band energies, 2 runs (8 atoms, 384 k-points): 9 s (bands at 72 k-points) and 15 s (bands at 168 k-points) on 4 vCPUs (AMD EPYC).", "r²SCAN single point with band energies, 3 runs (8 atoms, 384 k-points): from 8 s (bands at 405 k-points) to 9 s (bands at 320 k-points) on 16 vCPUs (AMD EPYC), summing to 25 s.", "BoltzTraP2, band interpolation and Boltzmann transport, 3 runs (8 atoms, 3 bands): from 5 s (72 irreducible k-points) to 6 s (405 irreducible k-points) on 4 vCPUs (AMD EPYC), summing to 16 s.", "Together these used 9.3 vCPU-minutes."]}}